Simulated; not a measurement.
{"material": "Cmce LaOS(201) on Fm-3m RbI(110)", "family": "junctions of semiconductors and insulators", "design": {"substrate": "RbI", "film": "LaOS", "fit": 1}, "method": "One abrupt interface between two stoichiometric slabs in vacuum, at 0 K, with the film strained to the substrate. Indices are on the axes of each space group's standard setting. Each crystal was relaxed beforehand in r²SCAN+rVV10 in VASP. The learned potential PET-MAD ranked its faces and endings, and with D3 chose the arrangement, and but for magnetic metals and some other magnets set the film's thinning and inner displacements and each slab's far face, which DFT holds as they are. r²SCAN+rVV10 in our DFT code (PAW, 480 eV, dipole correction) relaxed up to 6 Å on each side of the interface, and the same atoms of each slab alone, for up to three pairs of endings. The values are those of the pair with the highest work of separation less the cost of its two cuts, which is the potential's less what the bare slabs gain in DFT. Band edges are those of the unstrained bulk crystals in HSE06, plus any spin–orbit shift from r²SCAN in VASP, lined up by the atoms' potentials in each slab's middle, and followed to the interface along any field there.", "check_against_measurements": {"summary": "The valence offsets were compared with published measurements on 103 pairs, whatever face was measured, and the conduction offsets on 40, many of them derived from measured gaps. They were 0.91 and 0.93 eV off (root mean square). Half of the valence offsets were within 0.38 eV, but 19 missed by over 1 eV, and the worst by 3.9 eV. Sorted afterwards, those with a face that is said to be made neutral by a partly filled plane, or with a warning of a field, did no better than predicting no change, and those with a gap of over 6 eV were about 1.2 eV off. The work and the dipole are unchecked. About a fifth of the library was added after this comparison: most of its magnets, ordered alloys and semimetals, every crystal of over 24 atoms, and those with Pr, Nd or a noble gas.", "properties": {"valence offset": {"bar": "missed, with a mean error in a change of 0.92 eV, against a bar of 0.35 and 1.76 for predicting no change", "least_change_taken_as_resolved": "0.95 eV"}, "conduction offset": {"bar": "missed, with a mean error in a change of 0.70 eV, against a bar of 0.35 and 1.42 for predicting no change", "least_change_taken_as_resolved": "0.95 eV"}}}, "known_limit": "Our DFT code often warns that a k-mesh, which is shifted off Γ, lacks the crystal's symmetry. For 107 bulk crystals with that warning, the HSE06 gaps were within 0.1 eV of VASP's. Its effect on the slabs is untested.", "warnings": ["Nothing tests how far the two crystals would react in time, or whether this interface could be grown. Other faces, endings or oxygen contents can give very different values."], "caution": "Some of these results are doubtful; see the notes after them.", "substrate": {"formula": "RbI", "space_group": "Fm-3m", "lattice_lengths_A": [7.315, 7.315, 7.315], "face": "(110)", "cells_in_the_ending": 1, "outer_planes_before_relaxing": "RbI, RbI at 2.6 Å", "on_the_relaxed_bare_face": "each element's outermost atom lies at a depth of 0.0 Å for I and 0.1 Å for Rb", "hse06_gap_eV": 4.61, "r2scan_rvv10_gap_without_spin_orbit_coupling_eV": 4.42, "spin_orbit_coupling_included": true, "bare_ionisation_energy_eV": 5.93, "bare_electron_affinity_eV": 1.33}, "film": {"formula": "LaOS", "space_group": "Cmce", "lattice_lengths_A": [13.189, 5.927, 5.923], "face": "(201)", "cells_in_the_ending": 1, "outer_planes_before_relaxing": "O, LaS at 0.4 Å, LaS at 1.8 Å, O₂ at 2.2 Å (the cut goes through a plane of O₂, and leaves it partly filled, with O)", "on_the_relaxed_bare_face": "each element's outermost atom lies at a depth of 0.0 Å for O, 0.0 Å for S and 0.3 Å for La", "note": "The lattice lengths are the unstrained crystal's, and the bare levels the strained film's.", "hse06_gap_eV": 2.51, "r2scan_rvv10_gap_without_spin_orbit_coupling_eV": 1.82, "spin_orbit_coupling_included": true, "bare_ionisation_energy_eV": 4.63, "bare_electron_affinity_eV": 2.12}, "fit": "3 cells of LaOS(201) on 4 of RbI(110), with [1-1-2] along [1-1-2], in 151.4 Å² and 218 atoms; the film is strained by +0.8% and −4.7% in the plane and +2.7% along its normal", "values": {"valence_offset_eV": 1.47, "conduction_offset_eV": -0.62, "work_of_separation_J_per_m2": 0.45, "shortest_distance_across_A": 2.66, "interface_dipole_eV": 0.17, "alignment": "straddling (type I), with the lower conduction edge in LaOS and the higher valence edge in LaOS"}, "standard_errors": {}, "definitions": {"valence_offset_eV": "The film's valence edge less the substrate's.", "conduction_offset_eV": "The film's conduction edge less the substrate's.", "work_of_separation_J_per_m2": "The energy to part the interface into two relaxed slabs, with the film still strained.", "shortest_distance_across_A": "The shortest distance between an atom of the substrate and one of the film.", "interface_dipole_eV": "How far joining raises the film's levels against the substrate's, from where a common vacuum level puts them."}, "search": ["the learned potential PET-MAD, with D3's dispersion, relaxed 32 placings, and has a work of separation of 0.46 J/m² for this one", "RbI ends, before relaxing and in one cell of its face, in RbI, RbI at 2.6 Å", "LaOS ends, before relaxing and in one cell of its face, in O, LaS at 0.4 Å, LaS at 1.8 Å, O₂ at 2.2 Å (the cut goes through a plane of O₂, and leaves it partly filled, with O)"], "other_endings": [], "bonding": "shortest distance across 2.66 Å (O–Rb, the film's atom first); contacts within 1.17 times their covalent radii and 0.7 Å of both atoms' shortest: O–Rb 2.6 per nm² at 2.66–2.82 Å, La–I 4.0 per nm² at 3.23–3.66 Å, S–Rb 1.3 per nm² at 3.30–3.39 Å", "structure": {"cell_A": [[5.173, 7.315, 0.0], [-15.518, 7.315, 0.0], [0.0, 0.0, 51.2]], "symbols": "Rb I Rb I Rb I Rb I Rb I Rb I Rb I Rb I Rb I Rb I Rb I Rb I Rb I Rb I Rb I Rb I Rb I Rb I Rb I Rb I Rb I Rb I Rb I Rb I Rb I Rb I Rb I Rb I O La S S La O O La S S La O O La S S La O O La S S La O O La S S La O O La S S La O O La S S La O O La S S La O O La S S La O O La S S La O O La S S La O O La S S La O O La S S La O O La S S La O O La S S La O O La S S La O O La S S La O O La S S La O O La S S La O O La S S La O O La S S La O O La S S La O O La S S La O O La S S La O O La S S La O O La S S La O O La S S La O", "substrate_atoms": 56, "positions_from_the_learned_potential_A": [[-10.34, 7.32, 6.77], [-10.34, 10.98, 6.7], [-7.76, 10.98, 9.22], [-7.76, 7.32, 9.21], [-10.35, 7.32, 11.84], [-5.17, 10.97, 11.84], [-7.76, 10.97, 14.43], [-7.76, 7.32, 14.43], [-10.35, 7.32, 17.01], [-10.35, 10.97, 17.01], [-7.81, 10.72, 19.53], [-7.78, 7.14, 19.51], [-10.4, 6.02, 21.87], [-10.46, 9.64, 21.59], [-5.17, 7.32, 6.77], [-5.17, 10.98, 6.7], [-7.76, 3.66, 9.22], [-2.59, 7.32, 9.21], [-5.17, 7.32, 11.84], [-5.17, 3.66, 11.84], [-2.59, 10.97, 14.43], [-2.59, 7.32, 14.43], [-5.17, 7.32, 17.01], [-5.17, 10.97, 17.01], [-7.69, 3.64, 19.51], [-2.58, 7.31, 19.48], [-2.5, 6.33, 23.34], [-3.37, 10.13, 22.97], [-15.52, 7.32, 6.77], [0.0, 3.66, 6.7], [-12.93, 10.98, 9.22], [-12.93, 7.32, 9.21], [0.0, 0.0, 11.84], [-10.35, 10.97, 11.84], [2.59, 3.66, 14.43], [-12.93, 7.32, 14.43], [0.0, 0.0, 17.01], [0.0, 3.66, 17.01], [2.61, 3.9, 19.57], [-13.13, 7.1, 19.67], [-14.29, 8.64, 23.0], [0.98, 5.1, 22.79], [0.0, 7.32, 6.77], [-5.17, 3.66, 6.7], [-2.58, 3.66, 9.22], [2.58, 7.32, 9.21], [0.0, 7.32, 11.84], [-0.0, 3.66, 11.84], [-2.59, 3.66, 14.43], [2.59, 7.32, 14.43], [0.0, 7.32, 17.01], [-5.17, 3.66, 17.01], [-2.52, 3.79, 19.55], [2.67, 7.56, 19.62], [-0.16, 8.49, 21.61], [-5.08, 4.57, 21.98], [0.16, 5.45, 44.5], [-0.17, 3.35, 44.05], [-4.78, 5.5, 44.47], [-9.31, 11.37, 42.98], [-0.0, 6.67, 42.74], [-0.81, 4.52, 42.18], [-2.4, 7.03, 42.44], [-3.21, 4.74, 41.94], [2.74, 5.92, 41.74], [2.95, 4.2, 40.56], [0.06, 3.24, 40.38], [-2.34, 3.38, 40.09], [-3.93, 5.86, 40.03], [2.33, 8.38, 39.68], [0.4, 6.12, 39.53], [-1.22, 6.82, 38.37], [-3.14, 4.5, 38.16], [-10.62, 11.95, 37.79], [3.16, 7.1, 37.79], [2.52, 4.85, 37.43], [-0.32, 3.77, 37.25], [-0.11, 2.06, 36.07], [2.22, 8.28, 35.9], [-12.22, 10.94, 35.54], [1.58, 6.04, 35.54], [-0.74, 6.2, 35.17], [-2.66, 3.89, 34.96], [-4.3, 4.64, 33.84], [2.4, 4.76, 33.63], [-1.63, 7.33, 33.27], [0.08, 4.92, 33.27], [-0.56, 2.68, 32.9], [-10.29, 11.34, 32.73], [1.98, 7.19, 31.54], [-0.85, 6.11, 31.37], [-3.23, 6.33, 31.01], [-1.49, 3.86, 31.01], [-3.81, 4.03, 30.64], [2.88, 4.15, 30.43], [1.29, 4.84, 29.25], [-0.7, 2.61, 29.12], [-4.68, 5.13, 28.68], [-3.0, 2.73, 28.79], [1.57, 7.75, 28.44], [-1.32, 6.69, 28.11], [-1.08, 4.95, 26.93], [-3.86, 3.89, 26.84], [2.33, 6.4, 26.41], [-11.36, 11.45, 26.63], [1.82, 4.03, 26.13], [-1.02, 2.07, 25.6], [-2.36, 2.99, 24.23], [1.51, 7.8, 24.77], [-12.67, 10.08, 24.66], [-3.28, 10.32, 44.5], [-3.62, 8.23, 44.05], [-8.23, 10.38, 44.47], [-2.41, 1.62, 42.98], [-8.62, 4.23, 42.74], [-4.26, 9.4, 42.18], [-5.85, 11.91, 42.44], [-6.65, 9.62, 41.94], [-5.88, 3.48, 41.74], [-0.5, 9.08, 40.56], [-3.38, 8.11, 40.38], [-5.79, 8.25, 40.09], [-7.38, 10.73, 40.03], [-6.29, 5.94, 39.68], [-3.05, 10.99, 39.53], [-4.66, 11.69, 38.37], [-6.59, 9.37, 38.16], [-3.72, 2.2, 37.79], [-5.46, 4.66, 37.79], [-0.93, 9.73, 37.43], [-3.76, 8.64, 37.25], [-3.56, 6.93, 36.07], [-6.4, 5.85, 35.9], [-0.15, 8.5, 35.54], [-7.04, 3.6, 35.54], [-4.18, 11.08, 35.17], [-6.11, 8.76, 34.96], [-7.74, 9.52, 33.84], [-1.05, 9.63, 33.63], [-10.25, 4.9, 33.27], [-3.36, 9.79, 33.27], [-4.01, 7.55, 32.9], [1.78, 8.91, 32.73], [-6.64, 4.75, 31.54], [-4.3, 10.98, 31.37], [-6.68, 11.2, 31.01], [-4.94, 8.74, 31.01], [-7.26, 8.9, 30.64], [-0.57, 9.03, 30.43], [-2.15, 9.7, 29.23], [-4.15, 7.48, 29.11], [-8.13, 10.03, 28.7], [-6.46, 7.58, 28.81], [-7.04, 5.29, 28.38], [-4.75, 11.6, 28.23], [-4.53, 9.86, 27.06], [-7.29, 8.73, 26.88], [-6.3, 3.98, 26.31], [0.68, 8.96, 26.63], [-1.67, 9.03, 26.08], [-4.6, 6.98, 25.82], [-5.84, 7.9, 24.4], [-7.24, 5.44, 24.61], [-0.62, 8.07, 24.38], [-11.9, 7.89, 44.5], [-12.24, 5.79, 44.05], [3.84, 7.94, 44.47], [-5.86, 6.49, 42.98], [-12.07, 9.11, 42.74], [-12.88, 6.96, 42.18], [1.05, 2.16, 42.44], [-10.1, 14.49, 41.94], [-9.33, 8.36, 41.74], [-9.12, 6.64, 40.56], [-12.0, 5.67, 40.38], [-9.24, 13.13, 40.09], [-0.48, 0.98, 40.03], [-9.74, 10.82, 39.68], [-11.67, 8.55, 39.53], [-13.29, 9.26, 38.37], [-10.04, 14.25, 38.16], [-7.17, 7.07, 37.79], [-8.91, 9.53, 37.79], [-9.55, 7.29, 37.43], [-12.38, 6.21, 37.25], [-7.01, 11.81, 36.07], [-9.85, 10.72, 35.9], [-8.77, 6.06, 35.54], [-10.48, 8.48, 35.54], [-12.8, 8.64, 35.17], [-9.56, 13.64, 34.96], [4.33, 7.08, 33.84], [-9.67, 7.2, 33.63], [-13.7, 9.77, 33.27], [-11.98, 7.36, 33.27], [-7.46, 12.43, 32.9], [-6.84, 6.47, 32.73], [-10.09, 9.63, 31.54], [-12.92, 8.55, 31.37], [0.22, 1.45, 31.01], [-8.39, 13.62, 31.01], [-10.71, 13.78, 30.64], [-9.19, 6.59, 30.43], [-10.8, 7.3, 29.29], [-7.59, 12.36, 29.13], [3.93, 7.6, 28.7], [-9.91, 12.48, 28.82], [-10.48, 10.2, 28.43], [-13.37, 9.16, 28.2], [-13.15, 7.39, 27.07], [-10.73, 13.65, 26.88], [-9.74, 8.86, 26.43], [-7.96, 6.48, 26.65], [-10.3, 6.55, 26.21], [-7.94, 11.91, 25.77], [-9.16, 12.84, 24.34], [-10.51, 10.28, 24.74], [-9.34, 6.11, 24.32]], "relaxed_positions_A": [[-10.34, 7.32, 6.77], [-10.34, 10.98, 6.7], [-7.76, 10.98, 9.22], [-7.76, 7.32, 9.21], [-10.35, 7.32, 11.84], [-5.17, 10.97, 11.84], [-7.76, 10.97, 14.43], [-7.76, 7.32, 14.43], [-10.35, 7.32, 17.01], [-10.35, 10.97, 17.01], [-7.82, 10.72, 19.53], [-7.77, 7.13, 19.5], [-10.41, 6.01, 21.86], [-10.47, 9.62, 21.57], [-5.17, 7.32, 6.77], [-5.17, 10.98, 6.7], [-7.76, 3.66, 9.22], [-2.59, 7.32, 9.21], [-5.17, 7.32, 11.84], [-5.17, 3.66, 11.84], [-2.59, 10.97, 14.43], [-2.59, 7.32, 14.43], [-5.17, 7.32, 17.01], [-5.17, 10.97, 17.01], [-7.7, 3.63, 19.51], [-2.59, 7.31, 19.47], [-2.48, 6.3, 23.35], [-3.34, 10.13, 22.99], [-15.52, 7.32, 6.77], [0.0, 3.66, 6.7], [-12.93, 10.98, 9.22], [-12.93, 7.32, 9.21], [0.0, 0.0, 11.84], [-10.35, 10.97, 11.84], [2.59, 3.66, 14.43], [-12.93, 7.32, 14.43], [0.0, 0.0, 17.01], [0.0, 3.66, 17.01], [2.61, 3.89, 19.57], [-13.14, 7.08, 19.66], [-14.27, 8.63, 23.01], [1.0, 5.11, 22.79], [0.0, 7.32, 6.77], [-5.17, 3.66, 6.7], [-2.58, 3.66, 9.22], [2.58, 7.32, 9.21], [0.0, 7.32, 11.84], [0.0, 3.66, 11.84], [-2.59, 3.66, 14.43], [2.59, 7.32, 14.43], [0.0, 7.32, 17.01], [-5.17, 3.66, 17.01], [-2.52, 3.79, 19.55], [2.65, 7.56, 19.61], [-0.2, 8.5, 21.62], [-5.07, 4.58, 21.98], [0.16, 5.45, 44.53], [-0.17, 3.35, 44.07], [-4.78, 5.5, 44.49], [-9.31, 11.37, 43.0], [-0.01, 6.68, 42.76], [-0.81, 4.52, 42.2], [-2.4, 7.04, 42.46], [-3.21, 4.74, 41.97], [2.74, 5.92, 41.76], [2.95, 4.2, 40.58], [0.06, 3.24, 40.4], [-2.35, 3.38, 40.12], [-3.94, 5.86, 40.05], [2.33, 8.38, 39.7], [0.39, 6.12, 39.55], [-1.22, 6.82, 38.39], [-3.14, 4.5, 38.18], [-10.62, 11.95, 37.81], [3.16, 7.1, 37.81], [2.52, 4.86, 37.45], [-0.32, 3.77, 37.28], [-0.12, 2.06, 36.09], [2.22, 8.29, 35.92], [-12.22, 10.94, 35.56], [1.58, 6.05, 35.56], [-0.74, 6.21, 35.19], [-2.66, 3.89, 34.98], [-4.3, 4.64, 33.86], [2.4, 4.76, 33.65], [-1.63, 7.34, 33.29], [0.08, 4.92, 33.29], [-0.56, 2.68, 32.92], [-10.3, 11.35, 32.75], [1.98, 7.2, 31.56], [-0.86, 6.11, 31.4], [-3.23, 6.33, 31.03], [-1.5, 3.87, 31.03], [-3.82, 4.03, 30.66], [2.88, 4.15, 30.45], [1.3, 4.84, 29.26], [-0.71, 2.61, 29.13], [-4.69, 5.13, 28.71], [-3.01, 2.74, 28.79], [1.56, 7.77, 28.42], [-1.34, 6.69, 28.1], [-1.07, 4.94, 26.95], [-3.89, 3.9, 26.85], [2.32, 6.42, 26.4], [-11.38, 11.46, 26.62], [1.81, 4.03, 26.12], [-0.96, 2.06, 25.62], [-2.3, 2.98, 24.24], [1.51, 7.81, 24.75], [-12.68, 10.08, 24.65], [-3.29, 10.33, 44.53], [-3.62, 8.23, 44.07], [-8.23, 10.38, 44.49], [-2.41, 1.62, 43.0], [-8.63, 4.24, 42.76], [-4.26, 9.4, 42.2], [-5.85, 11.91, 42.46], [-6.66, 9.62, 41.97], [-5.88, 3.48, 41.76], [-0.5, 9.08, 40.58], [-3.39, 8.12, 40.4], [-5.8, 8.26, 40.12], [-7.39, 10.74, 40.05], [-6.29, 5.94, 39.7], [-3.05, 11.0, 39.55], [-4.67, 11.7, 38.39], [-6.59, 9.38, 38.18], [-3.72, 2.2, 37.81], [-5.46, 4.66, 37.81], [-0.93, 9.73, 37.45], [-3.77, 8.65, 37.28], [-3.57, 6.94, 36.09], [-6.4, 5.85, 35.92], [-0.15, 8.51, 35.56], [-7.04, 3.61, 35.56], [-4.19, 11.08, 35.19], [-6.11, 8.77, 34.98], [-7.75, 9.52, 33.86], [-1.05, 9.64, 33.65], [-10.25, 4.9, 33.29], [-3.37, 9.8, 33.29], [-4.01, 7.56, 32.92], [1.77, 8.91, 32.75], [-6.64, 4.76, 31.56], [-4.31, 10.99, 31.4], [-6.68, 11.21, 31.03], [-4.95, 8.74, 31.03], [-7.27, 8.91, 30.66], [-0.57, 9.03, 30.45], [-2.14, 9.69, 29.24], [-4.16, 7.47, 29.12], [-8.14, 10.03, 28.73], [-6.47, 7.59, 28.82], [-7.05, 5.3, 28.38], [-4.77, 11.6, 28.23], [-4.52, 9.86, 27.08], [-7.31, 8.74, 26.88], [-6.32, 3.99, 26.31], [0.67, 8.98, 26.61], [-1.68, 9.03, 26.06], [-4.52, 6.97, 25.85], [-5.77, 7.89, 24.42], [-7.23, 5.46, 24.6], [-0.63, 8.05, 24.37], [-11.91, 7.89, 44.53], [-12.24, 5.79, 44.07], [3.84, 7.94, 44.49], [-5.86, 6.5, 43.0], [-12.08, 9.11, 42.76], [-12.88, 6.96, 42.2], [1.05, 2.16, 42.46], [-10.11, 14.5, 41.97], [-9.33, 8.36, 41.76], [-9.12, 6.64, 40.58], [-12.01, 5.68, 40.4], [-9.25, 13.13, 40.12], [-0.49, 0.98, 40.05], [-9.74, 10.82, 39.7], [-11.68, 8.56, 39.55], [-13.29, 9.26, 38.39], [-10.04, 14.25, 38.18], [-7.17, 7.08, 37.81], [-8.91, 9.54, 37.81], [-9.55, 7.29, 37.45], [-12.39, 6.21, 37.28], [-7.01, 11.81, 36.09], [-9.85, 10.73, 35.92], [-8.77, 6.07, 35.56], [-10.49, 8.48, 35.56], [-12.81, 8.64, 35.19], [-9.56, 13.64, 34.98], [4.32, 7.08, 33.86], [-9.67, 7.2, 33.65], [-13.7, 9.78, 33.29], [-11.99, 7.36, 33.29], [-7.46, 12.43, 32.92], [-6.85, 6.47, 32.75], [-10.09, 9.63, 31.56], [-12.93, 8.55, 31.4], [0.22, 1.45, 31.03], [-8.4, 13.62, 31.03], [-10.72, 13.78, 30.66], [-9.19, 6.59, 30.45], [-10.78, 7.29, 29.3], [-7.6, 12.36, 29.13], [3.92, 7.61, 28.73], [-9.92, 12.49, 28.83], [-10.49, 10.21, 28.41], [-13.39, 9.16, 28.19], [-13.14, 7.39, 27.09], [-10.75, 13.67, 26.89], [-9.75, 8.86, 26.41], [-7.97, 6.49, 26.64], [-10.3, 6.54, 26.2], [-7.91, 11.88, 25.82], [-9.1, 12.84, 24.35], [-10.53, 10.3, 24.72], [-9.35, 6.12, 24.3]], "largest_force_eV_per_A": 0.058}, "notes_on_the_results": {"warnings": ["LaOS's bare levels, and so the dipole, are those of its partly filled plane, and may be far from a real surface's. So may the line-up, where the crystals hardly bond.", "The joined cell has rearranged, moving an atom of Rb in RbI by 3.1 Å, and another search could end elsewhere."]}, "run_times": ["structure search with the learned potential PET-MAD and D3 (218 atoms): 401 s on 16 vCPUs (Intel Xeon).", "r²SCAN+rVV10 potentials and edges of a bulk crystal in our DFT code, 2 runs (2 to 12 atoms): 3 to 8 s each on 16 vCPUs (AMD EPYC).", "HSE06 band edges of a bulk crystal in our DFT code, 2 runs (2 to 12 atoms): 5 to 12 s each on 16 vCPUs (AMD EPYC).", "r²SCAN+rVV10 relaxation of a slab in our DFT code, 3 runs (56 to 218 atoms): 41 to 496 s each on 16 vCPUs (AMD EPYC).", "r²SCAN+rVV10 single point of a slab in our DFT code (218 atoms): 540 s on 60 vCPUs (Intel Xeon).", "r²SCAN+rVV10 single point of a slab in our DFT code, 2 runs (56 to 162 atoms): 82 to 373 s each on 16 vCPUs (AMD EPYC, Intel Xeon)."]}